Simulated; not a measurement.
{"formula": "FrTcF8", "space_group": "P4/nmm", "property": "effective masses", "method": {"name": "r²SCAN without spin–orbit coupling or phonons, as the bare bands' conductivity masses, averaged over each edge's carriers at 300 K", "program": "The DFT code and BoltzTraP2 26.3.1"}, "notes": ["A carrier's mass is the harmonic mean over directions.", "The distance to the next band is the least at one k-point, among the states within 0.1 eV of the edge.", "A density-of-states mass gives the effective density of states at 300 K, and can lie under the conductivity mass where a band isn't parabolic.", "Spin–orbit coupling on its heavy atoms can change the masses markedly.", "Values are capped at 50 mₑ. A heavier mass is only rough, and the interpolation's noise can make it far too light.", "The remaining notes are on the crystal's structure and ground state.", "Nearly all the compounds of Fr from which the hull is built are copies of like elements' compounds, so a missing competing phase is likelier than usual.", "The gap of a halide in r²SCAN is typically 25 to 35% too narrow, by our tests."], "caution": "Some of these results are doubtful; see the notes after them.", "structure": {"origin_choice": 2, "cell": {"a": 8.024, "c": 5.091}, "sites": [["Fr", "2a", 0.75, 0.25, 0], ["Tc", "2c", 0.25, 0.25, 0.3813], ["F", "8i", 0.25, 0.0506, 0.5789], ["F", "8j", 0.1095, 0.1095, 0.177]], "relaxed_in": "r²SCAN", "starting_structure": "a guess, made by putting other elements into another crystal's structure, with its cell estimated from like compounds, by learned potentials and a fit to DFT's volumes"}, "values": {"electron_mass_mₑ": 12, "electron_masses_by_direction_mₑ": {"in the ab plane": "over 50", "along c": 4.2}, "electron_density_of_states_mass_mₑ": 19, "effective_density_of_conduction_states_at_300_K_per_cm3": 2e+21, "conduction_bottom_at": "Γ", "distance_to_the_next_conduction_band_eV": 0.0, "hole_mass_mₑ": "over 50", "hole_masses_by_direction_mₑ": {"in the ab plane": "over 50", "along c": "over 50"}, "hole_density_of_states_mass_mₑ": 44, "effective_density_of_valence_states_at_300_K_per_cm3": 7.2e+21, "valence_top_at": "M", "distance_to_the_next_valence_band_eV": 0.0}, "ground_state": {"method": "r²SCAN", "program": "dft", "energy_above_hull_meV_per_atom": 0, "magnetic_order": "none"}, "notes_on_the_results": {"notes": ["The conduction band comes within 0.02 eV of its bottom at M too.", "Electrons, whose edge lies at Γ: 530 mₑ in the ab plane and 4.19 along c, with a harmonic mean of 12.4. Their band comes within 0.02 eV of that edge at M, where the gap counts as direct. Their density-of-states mass, with all bands and valleys, is 18.6 mₑ. At the edge's own wavevector, the next band lies 0.02 eV higher. Among the states within 0.1 eV of the edge, that vertical distance falls to zero.", "Holes, whose edge lies at M: 63 mₑ in the ab plane and 88 along c, with a harmonic mean of 70. Their density-of-states mass, with all bands and valleys, is 43.6 mₑ. Two bands meet at the edge, to within 5 meV.", "The gap of these bands, 1.24 eV, is well under HSE06's with spin–orbit coupling, 2.22, so their edges may be other states than the real ones, or have other shapes."], "on_the_method": {"known_error": "We have no test on bands as narrow as its electrons' and holes', whose masses depend strongly on the functional, and whose real carriers often hop as small polarons."}}, "run_times": {"this_property": ["r²SCAN single point with band energies, 2 runs (20 atoms, 24 k-points): 21 s (bands at 1 k-point) and 34 s (bands at 27 k-points) on 4 vCPUs (Intel Xeon).", "r²SCAN single point with band energies, 3 runs (20 atoms, 24 k-points): from 31 s (bands at 101 k-points) to 60 s (bands at 320 k-points) on 16 vCPUs (Intel Xeon), summing to 2.3 min.", "BoltzTraP2, band interpolation and Boltzmann transport (20 atoms, 8 bands, 92 irreducible k-points): 6 s on 4 vCPUs (AMD EPYC).", "Together these used 41 vCPU-minutes."]}}